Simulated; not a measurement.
{"series": "The size of S on a site of Si in crystals with a gap, at the charge +2", "what_changes": "the host", "about": "These values are gathered from the members' own records, and the series may have further members that aren't given here. A pair of members is compared in the methods that have both. The methods disagree on it if two put it in opposite orders, each by more than any stated margin, and it's otherwise too close to tell if one is within that margin. Signs are counted likewise. A percentage is null where the mean size is within the margin. Agreement between methods doesn't show that they're right.", "quantities": [{"quantity": "the relaxation volume with the Fermi level tied to the conduction band's edge, in Å³", "methods_and_checks": ["Plane-wave PAW DFT, from supercells' stresses, with each method on its own lattice. Against measurements, and as a share of their mean size, HSE06 missed the volumes of 12 dopants in Si, Ge, GaAs and diamond by 20% on average, the pressure shifts of 16 levels in Si, Ge, GaAs and InP by 19%, and the traceless dipoles of 6 defects in Si and diamond by 26%, with every clear sign right. Most of those levels' shifts are largely the band's own. No other host was checked, and so no oxide or nitride."], "members": [{"member": "4H-SiC", "HSE06": -2.6, "DD-r²SCAN": -2.3, "r²SCAN": -2.2}, {"member": "SiGe ordered as zinc blende", "HSE06": -1.3, "DD-r²SCAN": -0.8, "r²SCAN": -0.7}, {"member": "silicon", "HSE06": -5.7, "DD-r²SCAN": -5.3, "r²SCAN": -5.3}], "agreement": {"margin": 0.7, "all methods": {"on_each_member's_sign": {"agree": 2, "disagree": 0, "too_close_to_tell": 1}, "on_each_pair's_order": {"agree": 3, "disagree": 0}}, "DD-r²SCAN against HSE06": {"on_each_member's_sign": {"agree": 3, "disagree": 0}, "on_each_pair's_order": {"agree": 3, "disagree": 0}, "mean_difference": 0.4, "mean_absolute_difference_as_percent_of_the_mean_size": 12.5, "mean_absolute_difference_in_changes_between_members_as_percent_of_their_mean_size": 4.5}, "r²SCAN against HSE06": {"on_each_member's_sign": {"agree": 2, "disagree": 0, "too_close_to_tell": 1}, "on_each_pair's_order": {"agree": 3, "disagree": 0}, "mean_difference": 0.467, "mean_absolute_difference_as_percent_of_the_mean_size": 14.6, "mean_absolute_difference_in_changes_between_members_as_percent_of_their_mean_size": 4.5}}}]}